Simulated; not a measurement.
{"material": "Fm-3m PbS(110) on P3₂21 SiO₂(01-11)", "family": "junctions of semiconductors and insulators", "design": {"substrate": "SiO2", "film": "PbS", "fit": 1}, "method": "One abrupt interface between two stoichiometric slabs in vacuum, at 0 K, with the film strained to the substrate. Indices are on the axes of each space group's standard setting. Each crystal was relaxed beforehand in r²SCAN+rVV10 in VASP. The learned potential PET-MAD ranked its faces and endings, and with D3 chose the arrangement, and but for magnetic metals and some other magnets set the film's thinning and inner displacements and each slab's far face, which DFT holds as they are. r²SCAN+rVV10 in our DFT code (PAW, 480 eV, dipole correction) relaxed up to 6 Å on each side of the interface, and the same atoms of each slab alone, for up to three pairs of endings. The values are those of the pair with the highest work of separation less the cost of its two cuts, which is the potential's less what the bare slabs gain in DFT. Band edges are those of the unstrained bulk crystals in HSE06, plus any spin–orbit shift, lined up by the atoms' potentials in each slab's middle, and followed to the interface along any field there. The spin–orbit shifts of PbS are HSE06's own, on that build. They're how far the whole zone's edges move, against the mean potential, when the coupling is turned on.", "check_against_measurements": {"summary": "The valence offsets were compared with published measurements on 103 pairs, whatever face was measured, and the conduction offsets on 40, many of them derived from measured gaps. They were 0.91 and 0.93 eV off (root mean square). Half of the valence offsets were within 0.38 eV, but 19 missed by over 1 eV, and the worst by 3.9 eV. Sorted afterwards, those with a face that is said to be made neutral by a partly filled plane, or with a warning of a field, did no better than predicting no change, and those with a gap of over 6 eV were about 1.2 eV off. The work and the dipole are unchecked. About a fifth of the library was added after this comparison: most of its magnets, ordered alloys and semimetals, every crystal of over 24 atoms, and those with Pr, Nd or a noble gas.", "properties": {"valence offset": {"bar": "missed, with a mean error in a change of 0.92 eV, against a bar of 0.35 and 1.76 for predicting no change", "least_change_taken_as_resolved": "0.95 eV"}, "conduction offset": {"bar": "missed, with a mean error in a change of 0.70 eV, against a bar of 0.35 and 1.42 for predicting no change", "least_change_taken_as_resolved": "0.95 eV"}}}, "known_limit": "Our DFT code often warns that a k-mesh, which is shifted off Γ, lacks the crystal's symmetry. For 107 bulk crystals with that warning, the HSE06 gaps were within 0.1 eV of VASP's. Its effect on the slabs is untested.", "warnings": ["Nothing tests how far the two crystals would react in time, or whether this interface could be grown. Other faces, endings or oxygen contents can give very different values."], "caution": "Some of these results are doubtful; see the notes after them.", "substrate": {"formula": "SiO2", "space_group": "P3_221", "lattice_lengths_A": [4.874, 4.874, 5.383], "face": "(01-11)", "cells_in_the_ending": 1, "outer_planes_before_relaxing": "O, SiO at 0.9 Å, SiO₂ at 1.3 Å, SiO at 1.7 Å", "on_the_relaxed_bare_face": "each element's outermost atom lies at a depth of 0.0 Å for O and 0.9 Å for Si", "hse06_gap_eV": 7.86, "r2scan_rvv10_gap_without_spin_orbit_coupling_eV": 6.59, "spin_orbit_coupling_included": false, "bare_ionisation_energy_eV": 9.21, "bare_electron_affinity_eV": 1.35}, "film": {"formula": "PbS", "space_group": "Fm-3m", "lattice_lengths_A": [5.944, 5.944, 5.944], "face": "(110)", "cells_in_the_ending": 1, "outer_planes_before_relaxing": "PbS, PbS at 2.1 Å", "on_the_relaxed_bare_face": "each element's outermost atom lies at a depth of 0.0 Å for Pb and 0.1 Å for S", "note": "The lattice lengths are the unstrained crystal's, and the bare levels the strained film's.", "hse06_gap_eV": 0.3, "r2scan_rvv10_gap_without_spin_orbit_coupling_eV": 0.59, "spin_orbit_coupling_included": true, "bare_ionisation_energy_eV": 4.58, "bare_electron_affinity_eV": 4.28}, "fit": "4 cells of PbS(110) on 3 of SiO₂(01-11), with [1-12] along [1-213], in 100.0 Å² and 250 atoms; the film is strained by +0.4% and −0.3% in the plane and +0.1% along its normal", "values": {"valence_offset_eV": 4.0, "conduction_offset_eV": -3.56, "work_of_separation_J_per_m2": 0.33, "shortest_distance_across_A": 2.09, "interface_dipole_eV": -0.63, "alignment": "straddling (type I), with the lower conduction edge in PbS and the higher valence edge in PbS"}, "standard_errors": {"valence_offset_eV": 0.11, "conduction_offset_eV": 0.11, "interface_dipole_eV": 0.11}, "definitions": {"valence_offset_eV": "The film's valence edge less the substrate's.", "conduction_offset_eV": "The film's conduction edge less the substrate's.", "work_of_separation_J_per_m2": "The energy to part the interface into two relaxed slabs, with the film still strained.", "shortest_distance_across_A": "The shortest distance between an atom of the substrate and one of the film.", "interface_dipole_eV": "How far joining raises the film's levels against the substrate's, from where a common vacuum level puts them.", "standard_errors": "Rough allowances for tied endings, a field in a slab, charge in r²SCAN's bands or a semimetal's gap on the k-mesh. They aren't statistical, and leave out the method's own error."}, "search": ["the learned potential PET-MAD, with D3's dispersion, relaxed 32 placings, and has a work of separation of 0.38 J/m² for this one", "SiO₂ ends, before relaxing and in one cell of its face, in O, SiO at 0.9 Å, SiO₂ at 1.3 Å, SiO at 1.7 Å", "PbS ends, before relaxing and in one cell of its face, in PbS, PbS at 2.1 Å"], "other_endings": [], "bonding": "shortest distance across 2.09 Å (S–Si, the film's atom first); contacts within 1.17 times their covalent radii and 0.7 Å of both atoms' shortest: S–Si 2.0 per nm² at 2.09–2.12 Å, Pb–O 3.0 per nm² at 2.18–2.27 Å, Pb–Si 1.0 per nm² at 2.74 Å", "structure": {"cell_A": [[-2.437, 6.84, 0.0], [-12.185, -6.84, 0.0], [0.0, 0.0, 56.0]], "symbols": "O Si O O Si O O Si O O Si O O Si O O Si O O Si O O Si O O Si O O Si O O Si O O Si O O Si O O Si O O Si O O Si O O Si O O Si O O Si O O Si O O Si O O Si O O Si O O Si O O Si O O Si O O Si O O Si O O Si O O Si O O Si O O Si O O Si O O Si O O Si O O Si O O Si O O Si O O Si O O Si O O Si O O Si O O Si O O Si O O Si O O Si O O Si O O Si O O Si O O Si O O Si O O Si O O Si O O Si O Pb S Pb S Pb S Pb S Pb S Pb S Pb S Pb S Pb S Pb S Pb S Pb S Pb S Pb S Pb S Pb S Pb S Pb S Pb S Pb S Pb S Pb S Pb S Pb S Pb S Pb S Pb S Pb S Pb S Pb S Pb S Pb S Pb S Pb S Pb S Pb S Pb S Pb S Pb S Pb S Pb S Pb S Pb S Pb S", "substrate_atoms": 162, "positions_from_the_learned_potential_A": [[-3.77, -1.36, 7.11], [-5.94, 0.56, 9.08], [-7.94, 3.47, 7.91], [-4.99, 1.62, 8.37], [-4.58, -2.02, 8.22], [-7.45, 0.99, 8.92], [-3.23, 5.86, 9.01], [-8.44, 2.27, 8.79], [-6.17, 4.31, 9.58], [-8.65, 2.71, 10.35], [-6.15, 4.7, 11.11], [-5.6, 0.84, 11.02], [-2.73, -0.87, 11.39], [-4.7, 2.24, 11.54], [-5.13, -1.7, 11.74], [-5.73, 3.39, 11.97], [-1.28, -0.51, 11.96], [-8.64, 1.92, 12.8], [-1.33, -0.19, 13.54], [-8.62, 2.18, 14.39], [-3.2, -1.73, 14.54], [-7.66, 3.44, 14.71], [-2.26, -0.44, 14.83], [-5.22, 2.52, 14.94], [-8.07, 0.85, 15.12], [-6.18, 3.78, 15.27], [-1.33, -0.68, 16.12], [-6.2, 4.04, 16.86], [-1.31, -0.42, 17.72], [-8.07, 2.51, 17.86], [-5.22, 0.84, 18.04], [-7.14, 3.8, 18.15], [-2.78, -0.09, 18.27], [-3.2, 5.08, 18.44], [-8.62, 1.18, 18.59], [-6.2, 3.55, 19.44], [-8.64, 1.44, 20.18], [-6.18, 3.81, 21.03], [-0.79, -0.1, 21.16], [-5.24, 5.07, 21.38], [-4.67, 1.21, 21.51], [-5.23, -2.72, 21.58], [-5.63, 2.48, 21.76], [-3.76, 5.41, 21.92], [-8.59, 0.92, 22.7], [-3.78, 5.7, 23.5], [-8.52, 1.17, 24.28], [-5.67, 4.2, 24.55], [-7.52, 2.38, 24.62], [-4.63, 5.43, 24.86], [-5.04, 1.69, 25.19], [-3.14, -0.1, 25.14], [-6.17, 2.88, 25.33], [-3.69, 5.04, 26.09], [-13.51, -1.36, 7.11], [-1.07, 0.56, 9.08], [-3.07, 3.47, 7.91], [-12.3, -5.22, 8.37], [-2.14, 4.82, 8.22], [-2.57, 0.99, 8.92], [-10.54, -0.98, 9.01], [-3.56, 2.27, 8.79], [-13.48, -2.53, 9.58], [-3.77, 2.71, 10.35], [-13.46, -2.14, 11.11], [-0.72, 0.84, 11.02], [-12.47, -0.87, 11.39], [-12.01, -4.6, 11.54], [-2.69, 5.14, 11.74], [-13.04, -3.45, 11.97], [-11.03, -0.51, 11.96], [-3.77, 1.92, 12.8], [-11.08, -0.19, 13.54], [-3.74, 2.18, 14.39], [-12.95, -1.73, 14.54], [-2.78, 3.44, 14.71], [-12.01, -0.44, 14.83], [-12.53, -4.32, 14.94], [-3.2, 0.85, 15.12], [-13.49, -3.06, 15.27], [-11.08, -0.68, 16.12], [-13.51, -2.8, 16.86], [-11.05, -0.42, 17.72], [-3.2, 2.51, 17.86], [-0.35, 0.84, 18.04], [-2.26, 3.8, 18.15], [-12.53, -0.09, 18.27], [-10.51, -1.76, 18.44], [-3.74, 1.18, 18.59], [-1.33, 3.55, 19.44], [-3.77, 1.44, 20.18], [-13.49, -3.02, 21.04], [-10.53, -0.08, 21.16], [-12.53, -1.78, 21.4], [-12.05, -5.66, 21.44], [-2.78, 4.16, 21.6], [-12.97, -4.37, 21.75], [-11.04, -1.42, 21.91], [-3.78, 1.07, 22.85], [-10.99, -1.09, 23.49], [-3.65, 1.27, 24.44], [-12.57, -2.88, 24.45], [-2.61, 2.48, 24.79], [-11.78, -1.49, 24.85], [-12.49, -5.49, 25.06], [-13.0, -0.37, 25.0], [-1.09, 2.77, 25.28], [-10.91, -1.48, 26.17], [-8.64, -1.36, 7.11], [-10.82, 0.56, 9.08], [-10.38, -3.37, 7.91], [-9.86, 1.62, 8.37], [-9.45, -2.02, 8.22], [-12.32, 0.99, 8.92], [-5.67, -0.98, 9.01], [-10.88, -4.57, 8.79], [-8.6, -2.53, 9.58], [-11.08, -4.13, 10.35], [-8.59, -2.14, 11.11], [-10.47, 0.84, 11.02], [-7.6, -0.87, 11.39], [-9.58, 2.24, 11.54], [-10.01, -1.7, 11.74], [-8.17, -3.45, 11.97], [-6.15, -0.51, 11.96], [-11.08, -4.92, 12.8], [-6.2, -0.19, 13.54], [-11.05, -4.66, 14.39], [-8.07, -1.73, 14.54], [-10.09, -3.4, 14.71], [-7.14, -0.44, 14.83], [-10.09, 2.52, 14.94], [-12.95, 0.85, 15.12], [-8.62, -3.06, 15.27], [-6.2, -0.68, 16.12], [-8.64, -2.8, 16.86], [-6.18, -0.42, 17.72], [-10.51, -4.33, 17.86], [-10.09, 0.84, 18.04], [-9.57, -3.04, 18.15], [-7.66, -0.09, 18.27], [-5.64, -1.76, 18.44], [-11.05, -5.66, 18.59], [-8.64, -3.29, 19.44], [-11.08, -5.4, 20.18], [-8.61, -3.02, 21.03], [-5.58, -0.11, 21.29], [-7.65, -1.76, 21.33], [-9.59, 1.19, 21.45], [-10.09, -2.69, 21.59], [-8.07, -4.35, 21.77], [-6.18, -1.46, 21.92], [-11.12, -5.93, 22.75], [-6.27, -1.32, 23.53], [-11.08, -5.83, 24.34], [-8.43, -2.7, 24.32], [-10.12, -4.6, 24.78], [-7.31, -1.56, 24.74], [-10.01, 1.59, 24.78], [-8.08, -0.17, 25.02], [-8.64, -4.1, 25.06], [-6.66, -2.16, 26.05], [-13.96, -1.0, 48.89], [-1.51, 0.54, 48.82], [-2.84, -1.09, 46.98], [-2.84, 4.03, 47.05], [-13.84, -1.07, 44.67], [-1.49, 0.52, 44.65], [-2.8, -1.12, 42.65], [-2.8, 4.01, 42.65], [-13.77, -1.12, 40.55], [-1.59, 0.59, 40.55], [-2.8, -1.12, 38.44], [-2.8, 4.01, 38.44], [-13.77, -1.12, 36.34], [-1.59, 0.59, 36.34], [-2.8, -1.12, 34.24], [-2.8, 4.01, 34.24], [-13.7, -1.3, 32.2], [-1.62, 0.56, 32.09], [-2.83, -1.14, 30.25], [-2.85, 4.06, 30.1], [-14.34, -0.75, 27.26], [-1.91, 0.47, 28.36], [-4.21, 2.43, 48.89], [-6.39, 3.96, 48.82], [-7.72, 2.33, 46.98], [-5.28, 0.61, 47.05], [-4.09, 2.35, 44.67], [-6.36, 3.94, 44.65], [-7.68, 2.3, 42.65], [-5.24, 0.59, 42.65], [-4.02, 2.3, 40.55], [-6.46, 4.01, 40.55], [-7.68, 2.3, 38.44], [-5.24, 0.59, 38.44], [-4.02, 2.3, 36.34], [-6.46, 4.01, 36.34], [-7.68, 2.3, 34.24], [-5.24, 0.59, 34.24], [-4.09, 2.31, 32.09], [-6.55, 4.01, 32.35], [-7.67, 2.15, 30.07], [-5.25, 0.69, 30.2], [-3.63, 2.59, 27.88], [-6.46, 3.31, 27.4], [-6.65, -1.0, 48.89], [-8.82, 0.54, 48.82], [-10.15, -1.09, 46.98], [-7.71, -2.81, 47.05], [-6.53, -1.07, 44.67], [-8.8, 0.52, 44.65], [-10.12, -1.12, 42.65], [-7.68, -2.83, 42.65], [-6.46, -1.12, 40.55], [-8.9, 0.59, 40.55], [-10.12, -1.12, 38.44], [-7.68, -2.83, 38.44], [-6.46, -1.12, 36.34], [-8.9, 0.59, 36.34], [-10.12, -1.12, 34.24], [-7.68, -2.83, 34.24], [-6.47, -1.03, 32.13], [-8.92, 0.67, 32.15], [-10.57, -1.2, 28.38], [-7.44, -2.52, 29.39], [-5.55, -1.23, 27.64], [-8.84, 0.75, 27.97], [-9.09, -4.42, 48.89], [-11.26, -2.88, 48.82], [-12.59, -4.51, 46.98], [-12.59, 0.61, 47.05], [-8.97, -4.49, 44.67], [-11.24, -2.9, 44.65], [-12.55, -4.54, 42.65], [-12.55, 0.59, 42.65], [-8.9, -4.54, 40.55], [-11.33, -2.83, 40.55], [-12.55, -4.54, 38.44], [-12.55, 0.59, 38.44], [-8.9, -4.54, 36.34], [-11.33, -2.83, 36.34], [-12.55, -4.54, 34.24], [-12.55, 0.59, 34.24], [-8.9, -4.59, 32.06], [-11.38, -2.86, 32.25], [-12.62, -4.64, 29.94], [-12.27, 1.13, 29.31], [-8.24, -4.31, 27.74], [-13.18, -3.42, 27.27]], "relaxed_positions_A": [[-3.77, -1.36, 7.11], [-5.94, 0.56, 9.08], [-7.94, 3.47, 7.91], [-4.99, 1.62, 8.37], [-4.58, -2.02, 8.22], [-7.45, 0.99, 8.92], [-3.23, 5.86, 9.01], [-8.44, 2.27, 8.79], [-6.17, 4.31, 9.58], [-8.65, 2.71, 10.35], [-6.15, 4.7, 11.11], [-5.6, 0.84, 11.02], [-2.73, -0.87, 11.39], [-4.7, 2.24, 11.54], [-5.13, -1.7, 11.74], [-5.73, 3.39, 11.97], [-1.28, -0.51, 11.96], [-8.64, 1.92, 12.8], [-1.33, -0.19, 13.54], [-8.62, 2.18, 14.39], [-3.2, -1.73, 14.54], [-7.66, 3.44, 14.71], [-2.26, -0.44, 14.83], [-5.22, 2.52, 14.94], [-8.07, 0.85, 15.12], [-6.18, 3.78, 15.27], [-1.33, -0.68, 16.12], [-6.2, 4.04, 16.86], [-1.31, -0.42, 17.72], [-8.07, 2.51, 17.86], [-5.22, 0.84, 18.04], [-7.14, 3.8, 18.15], [-2.78, -0.09, 18.27], [-3.2, 5.08, 18.44], [-8.62, 1.18, 18.59], [-6.2, 3.55, 19.44], [-8.64, 1.44, 20.18], [-6.18, 3.81, 21.04], [-0.78, -0.11, 21.14], [-5.23, 5.08, 21.36], [-4.67, 1.21, 21.51], [-5.23, -2.72, 21.57], [-5.64, 2.48, 21.75], [-3.76, 5.42, 21.91], [-8.6, 0.92, 22.7], [-3.78, 5.73, 23.49], [-8.51, 1.19, 24.28], [-5.66, 4.22, 24.51], [-7.51, 2.4, 24.58], [-4.63, 5.44, 24.86], [-5.04, 1.71, 25.15], [-3.14, -0.08, 25.13], [-6.16, 2.91, 25.31], [-3.69, 5.06, 26.08], [-13.51, -1.36, 7.11], [-1.07, 0.56, 9.08], [-3.07, 3.47, 7.91], [-12.3, -5.22, 8.37], [-2.14, 4.82, 8.22], [-2.57, 0.99, 8.92], [-10.54, -0.98, 9.01], [-3.56, 2.27, 8.79], [-13.48, -2.53, 9.58], [-3.77, 2.71, 10.35], [-13.46, -2.14, 11.11], [-0.72, 0.84, 11.02], [-12.47, -0.87, 11.39], [-12.01, -4.6, 11.54], [-2.69, 5.14, 11.74], [-13.04, -3.45, 11.97], [-11.03, -0.51, 11.96], [-3.77, 1.92, 12.8], [-11.08, -0.19, 13.54], [-3.74, 2.18, 14.39], [-12.95, -1.73, 14.54], [-2.78, 3.44, 14.71], [-12.01, -0.44, 14.83], [-12.53, -4.32, 14.94], [-3.2, 0.85, 15.12], [-13.49, -3.06, 15.27], [-11.08, -0.68, 16.12], [-13.51, -2.8, 16.86], [-11.05, -0.42, 17.72], [-3.2, 2.51, 17.86], [-0.35, 0.84, 18.04], [-2.26, 3.8, 18.15], [-12.53, -0.09, 18.27], [-10.51, -1.76, 18.44], [-3.74, 1.18, 18.59], [-1.33, 3.55, 19.44], [-3.77, 1.44, 20.18], [-13.49, -3.02, 21.05], [-10.53, -0.09, 21.14], [-12.52, -1.78, 21.39], [-12.04, -5.66, 21.45], [-2.79, 4.16, 21.59], [-12.97, -4.38, 21.75], [-11.04, -1.41, 21.91], [-3.76, 1.06, 22.84], [-10.99, -1.07, 23.48], [-3.63, 1.29, 24.44], [-12.55, -2.88, 24.44], [-2.59, 2.5, 24.74], [-11.77, -1.48, 24.85], [-12.49, -5.49, 25.04], [-13.0, -0.37, 25.01], [-1.09, 2.78, 25.27], [-10.88, -1.47, 26.15], [-8.64, -1.36, 7.11], [-10.82, 0.56, 9.08], [-10.38, -3.37, 7.91], [-9.86, 1.62, 8.37], [-9.45, -2.02, 8.22], [-12.32, 0.99, 8.92], [-5.67, -0.98, 9.01], [-10.88, -4.57, 8.79], [-8.6, -2.53, 9.58], [-11.08, -4.13, 10.35], [-8.59, -2.14, 11.11], [-10.47, 0.84, 11.02], [-7.6, -0.87, 11.39], [-9.58, 2.24, 11.54], [-10.01, -1.7, 11.74], [-8.17, -3.45, 11.97], [-6.15, -0.51, 11.96], [-11.08, -4.92, 12.8], [-6.2, -0.19, 13.54], [-11.05, -4.66, 14.39], [-8.07, -1.73, 14.54], [-10.09, -3.4, 14.71], [-7.14, -0.44, 14.83], [-10.09, 2.52, 14.94], [-12.95, 0.85, 15.12], [-8.62, -3.06, 15.27], [-6.2, -0.68, 16.12], [-8.64, -2.8, 16.86], [-6.18, -0.42, 17.72], [-10.51, -4.33, 17.86], [-10.09, 0.84, 18.04], [-9.57, -3.04, 18.15], [-7.66, -0.09, 18.27], [-5.64, -1.76, 18.44], [-11.05, -5.66, 18.59], [-8.64, -3.29, 19.44], [-11.08, -5.4, 20.18], [-8.61, -3.02, 21.04], [-5.58, -0.11, 21.29], [-7.64, -1.76, 21.32], [-9.58, 1.19, 21.46], [-10.09, -2.68, 21.58], [-8.07, -4.36, 21.76], [-6.18, -1.46, 21.94], [-11.12, -5.94, 22.75], [-6.27, -1.32, 23.54], [-11.07, -5.83, 24.35], [-8.44, -2.7, 24.28], [-10.11, -4.61, 24.77], [-7.33, -1.56, 24.75], [-10.0, 1.61, 24.78], [-8.07, -0.16, 25.01], [-8.64, -4.08, 25.07], [-6.7, -2.19, 26.06], [-13.96, -1.0, 48.88], [-1.51, 0.53, 48.81], [-2.84, -1.1, 46.96], [-2.84, 4.02, 47.03], [-13.84, -1.07, 44.66], [-1.49, 0.52, 44.63], [-2.8, -1.12, 42.63], [-2.8, 4.01, 42.63], [-13.77, -1.12, 40.53], [-1.59, 0.59, 40.53], [-2.8, -1.12, 38.43], [-2.8, 4.01, 38.43], [-13.77, -1.12, 36.32], [-1.59, 0.59, 36.32], [-2.8, -1.12, 34.22], [-2.8, 4.01, 34.22], [-13.69, -1.29, 32.21], [-1.63, 0.54, 32.05], [-2.84, -1.18, 30.22], [-2.83, 4.08, 30.08], [-14.35, -0.76, 27.31], [-1.93, 0.46, 28.37], [-4.21, 2.42, 48.88], [-6.39, 3.95, 48.81], [-7.72, 2.32, 46.96], [-5.28, 0.6, 47.03], [-4.09, 2.35, 44.66], [-6.36, 3.94, 44.63], [-7.68, 2.3, 42.63], [-5.24, 0.59, 42.63], [-4.02, 2.3, 40.53], [-6.46, 4.01, 40.53], [-7.68, 2.3, 38.43], [-5.24, 0.59, 38.43], [-4.02, 2.3, 36.32], [-6.46, 4.01, 36.32], [-7.68, 2.3, 34.22], [-5.24, 0.59, 34.22], [-4.09, 2.31, 32.11], [-6.54, 4.0, 32.33], [-7.68, 2.13, 30.08], [-5.25, 0.71, 30.17], [-3.65, 2.56, 27.93], [-6.47, 3.33, 27.37], [-6.65, -1.0, 48.88], [-8.82, 0.53, 48.81], [-10.15, -1.1, 46.96], [-7.71, -2.82, 47.03], [-6.53, -1.07, 44.66], [-8.8, 0.52, 44.63], [-10.12, -1.12, 42.63], [-7.68, -2.83, 42.63], [-6.46, -1.12, 40.53], [-8.9, 0.59, 40.53], [-10.12, -1.12, 38.43], [-7.68, -2.83, 38.43], [-6.46, -1.12, 36.32], [-8.9, 0.59, 36.32], [-10.12, -1.12, 34.22], [-7.68, -2.83, 34.22], [-6.46, -1.05, 32.12], [-8.91, 0.65, 32.12], [-10.57, -1.22, 28.39], [-7.46, -2.5, 29.4], [-5.63, -1.2, 27.67], [-8.83, 0.73, 27.96], [-9.09, -4.42, 48.88], [-11.26, -2.89, 48.81], [-12.59, -4.52, 46.96], [-12.59, 0.6, 47.03], [-8.97, -4.5, 44.66], [-11.24, -2.9, 44.63], [-12.55, -4.54, 42.63], [-12.55, 0.59, 42.63], [-8.9, -4.54, 40.53], [-11.33, -2.83, 40.53], [-12.55, -4.54, 38.43], [-12.55, 0.59, 38.43], [-8.9, -4.54, 36.32], [-11.33, -2.83, 36.32], [-12.55, -4.54, 34.22], [-12.55, 0.59, 34.22], [-8.9, -4.58, 32.14], [-11.38, -2.87, 32.21], [-12.62, -4.65, 29.96], [-12.25, 1.05, 29.32], [-8.25, -4.33, 27.77], [-13.18, -3.43, 27.27]], "largest_force_eV_per_A": 0.077}, "notes_on_the_results": {"warnings": ["The slab of SiO₂ carries a field, by which its levels are put 0.72 eV higher at the interface than in its middle. The values are less sure for that.", "Alone, the slab of SiO₂ has states deep in its gap, as a face that isn't fully reconstructed does. Its bare levels, the dipole and the work may therefore be far from a real surface's, and so may the line-up where the crystals hardly bond.", "Spin–orbit coupling may close or invert PbS's gap, so its edges may be out by a few tenths of an eV.", "The joined cell has rearranged, moving an atom of S in PbS by 2.0 Å, and another search could end elsewhere.", "Alone, the slab of SiO₂ has rearranged, moving an atom of O by 1.9 Å. Its bare levels are that slab's, and the work is measured against it.", "The comparison with measurements had no search of the whole zone, and took every spin–orbit shift from r²SCAN, so it doesn't test how the edges of PbS are found here."]}, "run_times": ["structure search with the learned potential PET-MAD and D3 (250 atoms): 1,038 s on 16 vCPUs (AMD EPYC).", "r²SCAN+rVV10 potentials and edges of a bulk crystal in our DFT code, 2 runs (2 to 9 atoms): 5 to 8 s each on 16 vCPUs (AMD EPYC).", "HSE06 band edges of a bulk crystal in our DFT code, 2 runs (2 to 9 atoms): 8 to 16 s each on 16 vCPUs (AMD EPYC).", "r²SCAN+rVV10 relaxation of a slab in our DFT code, 3 runs (88 to 250 atoms): 85 to 888 s each on 16 vCPUs (AMD EPYC).", "r²SCAN+rVV10 single point of a slab in our DFT code, 3 runs (88 to 250 atoms): 84 to 416 s each on 16 vCPUs (AMD EPYC, Intel Xeon).", "HSE06 band edges of SiO₂, at listed points and over the zone, in our DFT code (9 atoms): 8 s on 16 vCPUs (AMD EPYC).", "HSE06 band edges of PbS, at listed points and over the zone, in our DFT code (2 atoms): 9 s on 16 vCPUs (AMD EPYC).", "HSE06 band edges of PbS over the zone, without and with spin–orbit coupling, each started from r²SCAN, in our DFT code (2 atoms): 54 s on 16 vCPUs (Intel Xeon)."]}